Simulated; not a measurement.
{"series": "The cleavage of tetragonal perovskite BaTiO3", "what_changes": "the plane", "about": "These values are gathered from the members' own records, and the series may have further members that aren't given here. A pair of members is compared in the methods that have both. The methods disagree on it if two put it in opposite orders, each by more than any stated margin, and it's otherwise too close to tell if one is within that margin. Signs are counted likewise. A percentage is null where the mean size is within the margin. Agreement between methods doesn't show that they're right.", "quantities": [{"quantity": "the lowest relaxed work of separation, in J/m²", "methods_and_checks": ["The work of separation is the energy to part the crystal at a cut, per unit area, and so is the sum of the two new faces' energies. The rigid one moves the two sides apart with no atom relaxed, and the traction is its slope with the opening. r²SCAN relaxed a member in VASP 6.6.1 (a patched build), and any other functional is a single point on its structures, strained to its own lattice but for HSE06 and r²SCAN+rVV10. On the cases calculated so far, the main method missed its check against published measurements, most of them taken from abstracts or at second hand: Griffith's toughness was off by 31% (0.18 MPa√m) at the median of 37 measured planes of brittle crystals, and too low in 25, and the order was right in 92% of the pairs whose measurements differ by over 30%. The plane of lowest toughness was one that is seen to cleave most readily in 36 of 47 crystals."], "members": [{"member": "(0 0 1)", "note": "From either of two starts, a single point for PBEsol's value kept under half the moments of the state that it repeats, so it may be another magnetic state's. In r²SCAN this structure is unstable, or nearly so, even with no load: its lowest phonon is 3.83i THz at Γ, and its stiffness's least eigenvalue 73 GPa. So the values are those of a crystal that may distort only as far as its cell and symmetry allow. The narrow slab's relaxation reaches its held middle, whose bonds changed by up to 3.8% and whose forces reach 2.1 eV/Å. So a thicker slab may give a lower work. The narrow slab relaxed without the dipole correction, though its faces' levels differ by 4.8 eV. With it its ions would move a little, and those levels with them. The cut's two faces differ, and charge or a field can pass between them through so thin a slab. The work may then depend on its thickness. The rigid cut has no gap, as is usual for a polar cut, whose work may be much lower with a stepped cut in a larger cell than was searched. The wider slab's relaxation reaches its held middle, whose bonds changed by up to 2.6% and whose forces reach 1.0 eV/Å. So a thicker slab may give a lower work. HSE06 gave no result in the wider cell. Its run crashed, or ran out of time or memory. ", "r2SCAN": 2.14, "PBEsol": 2.02, "r2SCAN+rVV10": 2.62}, {"member": "(1 0 0)", "note": "In r²SCAN this structure is unstable, or nearly so, even with no load: its lowest phonon is 3.83i THz at Γ, and its stiffness's least eigenvalue 73 GPa. So the values are those of a crystal that may distort only as far as its cell and symmetry allow. The cut's two faces differ, and charge or a field can pass between them through so thin a slab. The work may then depend on its thickness. ", "r2SCAN": 2.23, "PBEsol": 2.11, "r2SCAN+rVV10": 2.66, "HSE06": 1.996}, {"member": "(1 0 1)", "note": "In r²SCAN this structure is unstable, or nearly so, even with no load: its lowest phonon is 3.83i THz at Γ, and its stiffness's least eigenvalue 73 GPa. So the values are those of a crystal that may distort only as far as its cell and symmetry allow. The clean slab's relaxation reaches its held middle, whose bonds changed by up to 6.7% and whose forces reach 2.8 eV/Å. So a thicker slab may give a lower work. The cut's two faces differ, and charge or a field can pass between them through so thin a slab. The work may then depend on its thickness. The rigid cut has no gap, as is usual for a polar cut, whose work may be much lower with a stepped cut in a larger cell than was searched. ", "r2SCAN": 2.58, "PBEsol": 2.49, "r2SCAN+rVV10": 3.03, "HSE06": 2.3}, {"member": "(1 1 0)", "note": "In r²SCAN this structure is unstable, or nearly so, even with no load: its lowest phonon is 3.83i THz at Γ, and its stiffness's least eigenvalue 73 GPa. So the values are those of a crystal that may distort only as far as its cell and symmetry allow. The narrow slab's relaxation reaches its held middle, whose bonds changed by up to 2.6% and whose forces reach 0.5 eV/Å. So a thicker slab may give a lower work. The wider slab's relaxation reaches its held middle, whose bonds changed by up to 1.5% and whose forces reach 0.6 eV/Å. So a thicker slab may give a lower work. HSE06 gave no result in the wider cell. Its run crashed, or ran out of time or memory. ", "r2SCAN": 2.28, "PBEsol": 2.29, "r2SCAN+rVV10": 2.79}], "agreement": {"margin": 0.03, "all methods": {"on_each_member's_sign": {"agree": 4, "disagree": 0}, "on_each_pair's_order": {"agree": 6, "disagree": 0}}, "PBEsol against r2SCAN": {"on_each_member's_sign": {"agree": 4, "disagree": 0}, "on_each_pair's_order": {"agree": 6, "disagree": 0}, "mean_difference": -0.08, "mean_absolute_difference_as_percent_of_the_mean_size": 3.7, "mean_absolute_difference_in_changes_between_members_as_percent_of_their_mean_size": 30.7}, "r2SCAN+rVV10 against r2SCAN": {"on_each_member's_sign": {"agree": 4, "disagree": 0}, "on_each_pair's_order": {"agree": 6, "disagree": 0}, "mean_difference": 0.468, "mean_absolute_difference_as_percent_of_the_mean_size": 20.3, "mean_absolute_difference_in_changes_between_members_as_percent_of_their_mean_size": 19.7}, "HSE06 against r2SCAN": {"on_each_member's_sign": {"agree": 2, "disagree": 0}, "on_each_pair's_order": {"agree": 1, "disagree": 0}, "mean_difference": -0.257, "mean_absolute_difference_as_percent_of_the_mean_size": 10.7, "mean_absolute_difference_in_changes_between_members_as_percent_of_their_mean_size": 13.1}}}, {"quantity": "the rigid work of separation, in J/m²", "methods_and_checks": ["The work of separation is the energy to part the crystal at a cut, per unit area, and so is the sum of the two new faces' energies. The rigid one moves the two sides apart with no atom relaxed, and the traction is its slope with the opening. r²SCAN relaxed a member in VASP 6.6.1 (a patched build), and any other functional is a single point on its structures, strained to its own lattice but for HSE06 and r²SCAN+rVV10. On the cases calculated so far, the main method missed its check against published measurements, most of them taken from abstracts or at second hand: Griffith's toughness was off by 31% (0.18 MPa√m) at the median of 37 measured planes of brittle crystals, and too low in 25, and the order was right in 92% of the pairs whose measurements differ by over 30%. The plane of lowest toughness was one that is seen to cleave most readily in 36 of 47 crystals."], "members": [{"member": "(0 0 1)", "note": "From either of two starts, a single point for PBEsol's value kept under half the moments of the state that it repeats, so it may be another magnetic state's. In r²SCAN this structure is unstable, or nearly so, even with no load: its lowest phonon is 3.83i THz at Γ, and its stiffness's least eigenvalue 73 GPa. So the values are those of a crystal that may distort only as far as its cell and symmetry allow. The narrow slab's relaxation reaches its held middle, whose bonds changed by up to 3.8% and whose forces reach 2.1 eV/Å. So a thicker slab may give a lower work. The narrow slab relaxed without the dipole correction, though its faces' levels differ by 4.8 eV. With it its ions would move a little, and those levels with them. The cut's two faces differ, and charge or a field can pass between them through so thin a slab. The work may then depend on its thickness. The rigid cut has no gap, as is usual for a polar cut, whose work may be much lower with a stepped cut in a larger cell than was searched. The wider slab's relaxation reaches its held middle, whose bonds changed by up to 2.6% and whose forces reach 1.0 eV/Å. So a thicker slab may give a lower work. HSE06 gave no result in the wider cell. Its run crashed, or ran out of time or memory. ", "r2SCAN": 3.1, "PBEsol": 2.94, "r2SCAN+rVV10": 3.51}, {"member": "(1 0 0)", "note": "In r²SCAN this structure is unstable, or nearly so, even with no load: its lowest phonon is 3.83i THz at Γ, and its stiffness's least eigenvalue 73 GPa. So the values are those of a crystal that may distort only as far as its cell and symmetry allow. The cut's two faces differ, and charge or a field can pass between them through so thin a slab. The work may then depend on its thickness. ", "r2SCAN": 2.55, "PBEsol": 2.39, "r2SCAN+rVV10": 2.98}, {"member": "(1 0 1)", "note": "In r²SCAN this structure is unstable, or nearly so, even with no load: its lowest phonon is 3.83i THz at Γ, and its stiffness's least eigenvalue 73 GPa. So the values are those of a crystal that may distort only as far as its cell and symmetry allow. The clean slab's relaxation reaches its held middle, whose bonds changed by up to 6.7% and whose forces reach 2.8 eV/Å. So a thicker slab may give a lower work. The cut's two faces differ, and charge or a field can pass between them through so thin a slab. The work may then depend on its thickness. The rigid cut has no gap, as is usual for a polar cut, whose work may be much lower with a stepped cut in a larger cell than was searched. ", "r2SCAN": 4.09, "PBEsol": 3.86, "r2SCAN+rVV10": 4.55}, {"member": "(1 1 0)", "note": "In r²SCAN this structure is unstable, or nearly so, even with no load: its lowest phonon is 3.83i THz at Γ, and its stiffness's least eigenvalue 73 GPa. So the values are those of a crystal that may distort only as far as its cell and symmetry allow. The narrow slab's relaxation reaches its held middle, whose bonds changed by up to 2.6% and whose forces reach 0.5 eV/Å. So a thicker slab may give a lower work. The wider slab's relaxation reaches its held middle, whose bonds changed by up to 1.5% and whose forces reach 0.6 eV/Å. So a thicker slab may give a lower work. HSE06 gave no result in the wider cell. Its run crashed, or ran out of time or memory. ", "r2SCAN": 4.36, "PBEsol": 4.16, "r2SCAN+rVV10": 4.82}], "agreement": {"margin": 0.03, "all methods": {"on_each_member's_sign": {"agree": 4, "disagree": 0}, "on_each_pair's_order": {"agree": 6, "disagree": 0}}, "PBEsol against r2SCAN": {"on_each_member's_sign": {"agree": 4, "disagree": 0}, "on_each_pair's_order": {"agree": 6, "disagree": 0}, "mean_difference": -0.188, "mean_absolute_difference_as_percent_of_the_mean_size": 5.3, "mean_absolute_difference_in_changes_between_members_as_percent_of_their_mean_size": 3.9}, "r2SCAN+rVV10 against r2SCAN": {"on_each_member's_sign": {"agree": 4, "disagree": 0}, "on_each_pair's_order": {"agree": 6, "disagree": 0}, "mean_difference": 0.44, "mean_absolute_difference_as_percent_of_the_mean_size": 12.5, "mean_absolute_difference_in_changes_between_members_as_percent_of_their_mean_size": 2.8}}}, {"quantity": "the peak of the rigid traction, in GPa", "methods_and_checks": ["The work of separation is the energy to part the crystal at a cut, per unit area, and so is the sum of the two new faces' energies. The rigid one moves the two sides apart with no atom relaxed, and the traction is its slope with the opening. r²SCAN relaxed a member in VASP 6.6.1 (a patched build), and any other functional is a single point on its structures, strained to its own lattice but for HSE06 and r²SCAN+rVV10. On the cases calculated so far, the main method missed its check against published measurements, most of them taken from abstracts or at second hand: Griffith's toughness was off by 31% (0.18 MPa√m) at the median of 37 measured planes of brittle crystals, and too low in 25, and the order was right in 92% of the pairs whose measurements differ by over 30%. The plane of lowest toughness was one that is seen to cleave most readily in 36 of 47 crystals."], "members": [{"member": "(0 0 1)", "note": "From either of two starts, a single point for PBEsol's value kept under half the moments of the state that it repeats, so it may be another magnetic state's. In r²SCAN this structure is unstable, or nearly so, even with no load: its lowest phonon is 3.83i THz at Γ, and its stiffness's least eigenvalue 73 GPa. So the values are those of a crystal that may distort only as far as its cell and symmetry allow. The narrow slab's relaxation reaches its held middle, whose bonds changed by up to 3.8% and whose forces reach 2.1 eV/Å. So a thicker slab may give a lower work. The narrow slab relaxed without the dipole correction, though its faces' levels differ by 4.8 eV. With it its ions would move a little, and those levels with them. The cut's two faces differ, and charge or a field can pass between them through so thin a slab. The work may then depend on its thickness. The rigid cut has no gap, as is usual for a polar cut, whose work may be much lower with a stepped cut in a larger cell than was searched. The wider slab's relaxation reaches its held middle, whose bonds changed by up to 2.6% and whose forces reach 1.0 eV/Å. So a thicker slab may give a lower work. HSE06 gave no result in the wider cell. Its run crashed, or ran out of time or memory. ", "r2SCAN": 13.3, "PBEsol": 13.3, "r2SCAN+rVV10": 14.8}, {"member": "(1 0 0)", "note": "In r²SCAN this structure is unstable, or nearly so, even with no load: its lowest phonon is 3.83i THz at Γ, and its stiffness's least eigenvalue 73 GPa. So the values are those of a crystal that may distort only as far as its cell and symmetry allow. The cut's two faces differ, and charge or a field can pass between them through so thin a slab. The work may then depend on its thickness. ", "r2SCAN": 18.2, "PBEsol": 17.9, "r2SCAN+rVV10": 19.7}, {"member": "(1 0 1)", "note": "In r²SCAN this structure is unstable, or nearly so, even with no load: its lowest phonon is 3.83i THz at Γ, and its stiffness's least eigenvalue 73 GPa. So the values are those of a crystal that may distort only as far as its cell and symmetry allow. The clean slab's relaxation reaches its held middle, whose bonds changed by up to 6.7% and whose forces reach 2.8 eV/Å. So a thicker slab may give a lower work. The cut's two faces differ, and charge or a field can pass between them through so thin a slab. The work may then depend on its thickness. The rigid cut has no gap, as is usual for a polar cut, whose work may be much lower with a stepped cut in a larger cell than was searched. ", "r2SCAN": 23.9, "PBEsol": 23.1, "r2SCAN+rVV10": 25.4}, {"member": "(1 1 0)", "note": "In r²SCAN this structure is unstable, or nearly so, even with no load: its lowest phonon is 3.83i THz at Γ, and its stiffness's least eigenvalue 73 GPa. So the values are those of a crystal that may distort only as far as its cell and symmetry allow. The narrow slab's relaxation reaches its held middle, whose bonds changed by up to 2.6% and whose forces reach 0.5 eV/Å. So a thicker slab may give a lower work. The wider slab's relaxation reaches its held middle, whose bonds changed by up to 1.5% and whose forces reach 0.6 eV/Å. So a thicker slab may give a lower work. HSE06 gave no result in the wider cell. Its run crashed, or ran out of time or memory. ", "r2SCAN": 28.9, "PBEsol": 28.3, "r2SCAN+rVV10": 30.4}], "agreement": {"margin": 0.3, "all methods": {"on_each_member's_sign": {"agree": 4, "disagree": 0}, "on_each_pair's_order": {"agree": 6, "disagree": 0}}, "PBEsol against r2SCAN": {"on_each_member's_sign": {"agree": 4, "disagree": 0}, "on_each_pair's_order": {"agree": 6, "disagree": 0}, "mean_difference": -0.425, "mean_absolute_difference_as_percent_of_the_mean_size": 2.0, "mean_absolute_difference_in_changes_between_members_as_percent_of_their_mean_size": 5.1}, "r2SCAN+rVV10 against r2SCAN": {"on_each_member's_sign": {"agree": 4, "disagree": 0}, "on_each_pair's_order": {"agree": 6, "disagree": 0}, "mean_difference": 1.5, "mean_absolute_difference_as_percent_of_the_mean_size": 7.1, "mean_absolute_difference_in_changes_between_members_as_percent_of_their_mean_size": 0.0}}}]}